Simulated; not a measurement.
{"formula": "Rb5PTe", "space_group": "P4/mmm", "property": "Bader charges", "method": {"name": "r²SCAN+rVV10, with Bader's analysis of the density", "program": "our DFT code", "known_error": "In our tests on over 100 crystals, our DFT code's and VASP's mean charges of an element differed by 0.01 e in the median, and by about 0.3 e at most, in perchlorates, where our DFT code's match a calculation with all the electrons."}, "notes": ["Sites are numbered by element in the order of the structure's list, and are given only where an element's atoms differ by 0.05 e or more.", "A Bader charge is not an oxidation state: in a salt it's usually smaller, and in an alloy it also counts how the atoms share the space.", "Our own script averages the atoms' charges, and gives any maximum of the density on a bond between two like atoms of a non-metal or metalloid to those atoms.", "The values leave out spin–orbit coupling."], "caution": "The crystal's structure or ground state is in some doubt; see the notes after the results.", "structure": {"cell": {"a": 5.719, "c": 8.826}, "sites": [["Rb", "1a", 0, 0, 0], ["Rb", "4i", 0, 0.5, 0.295], ["P", "1b", 0, 0, 0.5], ["Te", "1c", 0.5, 0.5, 0]], "relaxed_in": "r²SCAN+rVV10", "starting_structure": "a guess, made by putting other elements into another crystal's structure, and relaxing or resizing it with learned potentials"}, "values": {"mean_charges_e": {"Rb": 0.7, "P": -1.98, "Te": -1.53}, "charges_of_unlike_sites_e": {"Rb1": 0.75, "Rb2": 0.69}, "mean_basin_volumes_Å3": {"Rb": 32.2, "P": 55.7, "Te": 68.0}}, "ground_state": {"method": "r²SCAN+rVV10", "program": "our DFT code", "energy_above_hull_meV_per_atom": 0, "magnetic_order": "none"}, "notes_on_the_results": {"notes": ["The remaining notes are on the crystal's structure and ground state.", "In r²SCAN+rVV10, a gap as narrow as this crystal's is often half the real one, or less."]}, "run_times": {"this_property": ["Our DFT code, r²SCAN+rVV10 single point with Bader charges (7 atoms, 150 k-points): 17 s on 4 vCPUs (Intel Xeon)."]}}